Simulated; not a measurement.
{"series": "On Fe(110) with an adatom, one Fe atom takes 2 Cl and then one py after another", "what_changes": "their number", "about": "These values are gathered from the members' own records, and the series may have further members that aren't given here. A pair of members is compared in the methods that have both. The methods disagree on it if two put it in opposite orders, each by more than any stated margin, and it's otherwise too close to tell if one is within that margin. Signs are counted likewise. A percentage is null where the mean size is within the margin. Agreement between methods doesn't show that they're right.", "quantities": [{"quantity": "the energy of the whole removal from this site, in eV", "methods_and_checks": ["A model of a step in thermal atomic layer etching. Materials and reagents are varied systematically, so this pair needn't be a known or workable etch. Each value is the energy of its equation's right side less the left, so a large positive one is a very unfavourable step. What isn't in square brackets is a gas. Each gas is the one written molecule, though some would condense or form dimers, as those of Al and Ga do strongly. Plane-wave PAW DFT, with no zero-point terms. Learned potentials proposed the structures, r²SCAN+rVV10 converged them, and any other method is a single point on those. RPBE has no dispersion term, so can put a state that dispersion binds, as it does a large adsorbed molecule, far too high. This sort of step hasn't been checked against measurements on surfaces."], "members": [{"member": "1", "note": "[surface] + 2 HCl + pyridine → [flat surface] + FeCl₂(py) + H₂.", "r²SCAN+rVV10": -1.49, "rev-vdW-DF2": -1.17, "RPBE": -1.21}, {"member": "2", "note": "[surface] + 2 HCl + 2 pyridine → [flat surface] + FeCl₂(py)₂ + H₂.", "r²SCAN+rVV10": -2.64, "rev-vdW-DF2": -2.26, "RPBE": -1.88}], "agreement": {"margin": 0.03, "all methods but RPBE": {"on_each_member's_sign": {"agree": 2, "disagree": 0}, "on_each_pair's_order": {"agree": 1, "disagree": 0}}, "all methods": {"on_each_member's_sign": {"agree": 2, "disagree": 0}, "on_each_pair's_order": {"agree": 1, "disagree": 0}}, "rev-vdW-DF2 against r²SCAN+rVV10": {"on_each_member's_sign": {"agree": 2, "disagree": 0}, "on_each_pair's_order": {"agree": 1, "disagree": 0}, "mean_difference": 0.35, "mean_absolute_difference_as_percent_of_the_mean_size": 16.9, "mean_absolute_difference_in_changes_between_members_as_percent_of_their_mean_size": 5.2}, "RPBE against r²SCAN+rVV10": {"on_each_member's_sign": {"agree": 2, "disagree": 0}, "on_each_pair's_order": {"agree": 1, "disagree": 0}, "mean_difference": 0.52, "mean_absolute_difference_as_percent_of_the_mean_size": 25.2, "mean_absolute_difference_in_changes_between_members_as_percent_of_their_mean_size": 41.7}}}, {"quantity": "the energy of the whole removal from the bulk crystal, in eV", "methods_and_checks": ["A model of a step in thermal atomic layer etching. Materials and reagents are varied systematically, so this pair needn't be a known or workable etch. Each value is the energy of its equation's right side less the left, so a large positive one is a very unfavourable step. What isn't in square brackets is a gas. Each gas is the one written molecule, though some would condense or form dimers, as those of Al and Ga do strongly. Plane-wave PAW DFT, with no zero-point terms. Learned potentials proposed the structures, r²SCAN+rVV10 converged them, and any other method is a single point on those. RPBE has no dispersion term, so can put a state that dispersion binds, as it does a large adsorbed molecule, far too high. This sort of step hasn't been checked against measurements on surfaces."], "members": [{"member": "1", "note": "[Fe's share of the crystal] + 2 HCl + pyridine → FeCl₂(py) + H₂.", "r²SCAN+rVV10": -0.9, "rev-vdW-DF2": -0.33, "RPBE": -0.53}, {"member": "2", "note": "[Fe's share of the crystal] + 2 HCl + 2 pyridine → FeCl₂(py)₂ + H₂.", "r²SCAN+rVV10": -2.05, "rev-vdW-DF2": -1.42, "RPBE": -1.2}], "agreement": {"margin": 0.03, "all methods but RPBE": {"on_each_member's_sign": {"agree": 2, "disagree": 0}, "on_each_pair's_order": {"agree": 1, "disagree": 0}}, "all methods": {"on_each_member's_sign": {"agree": 2, "disagree": 0}, "on_each_pair's_order": {"agree": 1, "disagree": 0}}, "rev-vdW-DF2 against r²SCAN+rVV10": {"on_each_member's_sign": {"agree": 2, "disagree": 0}, "on_each_pair's_order": {"agree": 1, "disagree": 0}, "mean_difference": 0.6, "mean_absolute_difference_as_percent_of_the_mean_size": 40.7, "mean_absolute_difference_in_changes_between_members_as_percent_of_their_mean_size": 5.2}, "RPBE against r²SCAN+rVV10": {"on_each_member's_sign": {"agree": 2, "disagree": 0}, "on_each_pair's_order": {"agree": 1, "disagree": 0}, "mean_difference": 0.61, "mean_absolute_difference_as_percent_of_the_mean_size": 41.4, "mean_absolute_difference_in_changes_between_members_as_percent_of_their_mean_size": 41.7}}}]}